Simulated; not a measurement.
{"property": "energy of slip along a plane", "host": "Ge", "host_structure": "hexagonal-diamond", "slip": "slip by 1/3[2 -1 -1 0] on (0 0 0 1), in the shuffle set", "series": ["The slip by 1/3[2 -1 -1 0] on (0 0 0 1), in the shuffle set in hexagonal-diamond crystals", "Slip in hexagonal-diamond Ge"], "definition": "It's the generalised stacking-fault energy: the excess over the perfect crystal, for each unit of area, as the crystal above a plane slips on that below. Its highest value is the unstable fault energy, and isn't a dislocation's Peierls barrier. On the straight path the atoms and the cell relax only along the normal. Its second half mirrors its first. No atom relaxes along the vector, and the plane keeps its smallest cell, so a lower route may exist. Where the plane has unlike gaps between its layers of atoms, the curve is for one of them, which the structure shows.", "method": "r²SCAN, with plane waves and PAW, in a leaning periodic cell of 12 atoms with no vacuum, and one slip plane in its 20 Å. The learned potential PET-MAD mapped 165 shifts, up to 1.4 Å to either side of the straight path. It found no route over 4% lower, and r²SCAN's top fell by under 2% when it was shaken and freed sideways. The plane waves faded out smoothly about a cutoff of 360 eV, with Gaussian smearing of 0.05 eV, and energies are taken to zero width. It was relaxed on 7×7×1 (generalised) k-points, and its energy is on 12×12×1. The DFT code's search for lower electronic states ran on each final structure, and included magnetic ones. HSE06, PBEsol and LDA repeated the highest points as single points on r²SCAN's structures, at 300, 300 and 300 eV. The structures were scaled by 1.000 for PBEsol and 0.990 for LDA, which brings the pure host to that functional's own volume. HSE06 took the coarser mesh, and its energies add r²SCAN's change from that to the finer one. There is no spin–orbit coupling, and no vibration or temperature. Neighbours are listed out to 2.99 Å, or to 1.22 times the nearest one's distance if that is more.", "known_errors": "The energy of slip hasn't been checked against measurements. Cells half as long again moved six curves' tops by 0.3% on average. A search on a wider grid, with about four times the points, found no lower unbroken path for any of 20 curves drawn at random.", "doubts": ["Some of these results are doubtful; see the notes after them."], "geometry_r2SCAN": {"vector_in_the_printed_cells_ang": [-1.998, 3.461, 0.0], "its_length_ang": 3.997, "gap_between_the_atomic_planes_ang": 2.47}, "straight_path": {"highest_energy_mJ_per_m2": {"r2SCAN": 1497, "HSE06": 1608, "PBEsol": 1187, "LDA": 1232}, "its_share_of_the_vector": 0.5, "steepest_slope_r2SCAN_GPa": 13.16, "curve_r2SCAN": {"share_of_the_vector": [0.071, 0.143, 0.214, 0.286, 0.357, 0.429, 0.5], "energy_mJ_per_m2": [39.0, 158, 360, 649, 1010, 1354, 1497], "restoring_stress_GPa": [2.74, 5.61, 8.59, 11.54, 13.15, 9.56, 0.57], "expansion_along_the_normal_ang": [-0.01, -0.02, -0.04, -0.04, 0.0, 0.11], "gap_on_the_mesh_eV": [0.37, 0.37, 0.36, 0.22, 0.0, 0.0, 0.0], "shortest_distance_across_the_plane_ang": ["Ge–Ge 2.48", "Ge–Ge 2.49", "Ge–Ge 2.52", "Ge–Ge 2.58", "Ge–Ge 2.68", "Ge–Ge 2.82", "Ge–Ge 3.01"]}, "at_the_highest_point_r2SCAN": {"on_the_coarser_mesh_mJ_per_m2": 1439, "nearest_inequivalent_atoms": [{"element": "Ge", "height_ang": -5.44, "neighbours_ang": "3 Ge at 2.456, 1 Ge at 2.474", "bader_charge_e": 0.0}, {"element": "Ge", "height_ang": -4.59, "neighbours_ang": "3 Ge at 2.456, 1 Ge at 2.493", "bader_charge_e": -0.02}, {"element": "Ge", "height_ang": -2.1, "neighbours_ang": "1 Ge at 2.493, 3 Ge at 2.506", "bader_charge_e": 0.02}, {"element": "Ge", "height_ang": -1.12, "neighbours_ang": "3 Ge at 2.506, 2 Ge at 3.008", "bader_charge_e": 0.0}], "cell_ang": [[3.997, 0.0, 0.0], [1.998, 3.461, 0.0], [-0.999, 1.731, 19.977]], "atoms_ang": ["Ge 3.997 2.307 1.140", "Ge 1.998 1.154 1.983", "Ge 1.998 1.154 4.476", "Ge 3.997 2.307 5.453", "Ge 2.997 4.038 7.701", "Ge 0.999 2.884 8.679", "Ge 0.999 2.884 11.172", "Ge 2.997 4.038 12.014", "Ge 2.997 4.038 14.488", "Ge 0.999 2.884 15.327", "Ge 0.999 2.884 17.804", "Ge 2.997 4.038 18.643"]}}, "perfect_crystal_r2SCAN": {"space_group": "P6_3/mmc (194)", "unstrained_cell_to_which_the_indices_refer": {"a_ang": 3.997, "b_ang": 3.997, "c_ang": 6.604, "alpha": 90.0, "beta": 90.0, "gamma": 120.0}, "bulk_modulus_at_fixed_shape_and_sites_GPa": 72, "unstrained_gap_eV": 0.1, "atoms": [{"element": "Ge", "neighbours_ang": "3 Ge at 2.453, 1 Ge at 2.470", "bader_charge_e": 0.0}]}, "notes_on_the_results": {"doubts": ["In HSE06 the DFT code warned of gap_may_close. That is a numerical caution on a cell with little or no gap, and not a finding."]}, "run_times": ["r²SCAN relaxation of the perfect crystal, in the DFT code (4 atoms): 14 s on 8 vCPUs (AMD EPYC).", "a search of paths of slip on the learned potential PET-MAD (8 atoms): 25 s on 16 vCPUs (AMD EPYC).", "r²SCAN single points of the perfect crystal, in the DFT code (12 atoms): 23 s on 8 vCPUs (Intel Xeon).", "r²SCAN relaxations and single points along a slip, in the DFT code, 2 runs (12 atoms): 62 to 251 s each on 16 vCPUs (Intel Xeon 6975P-C).", "HSE06 single points on r²SCAN's structures, in the DFT code (12 atoms): 106 s on 16 vCPUs (Intel Xeon 6975P-C).", "PBEsol search for the perfect crystal's volume, in the DFT code (4 atoms): 8 s on 8 vCPUs (Intel Xeon).", "PBEsol single points on r²SCAN's structures, in the DFT code (12 atoms): 37 s on 16 vCPUs (AMD EPYC 9755).", "LDA search for the perfect crystal's volume, in the DFT code (4 atoms): 8 s on 8 vCPUs (Intel Xeon).", "LDA single points on r²SCAN's structures, in the DFT code (12 atoms): 33 s on 16 vCPUs (Intel Xeon 6975P-C)."]}